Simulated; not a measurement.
{"formula": "FrLi(NH2)2", "space_group": "P6_222", "property": "orbital make-up of the electronic states", "method": {"name": "r²SCAN, with Löwdin's projections of the states", "program": "our DFT code", "known_error": "In our tests on 61 crystals, our DFT code and VASP agreed within 0.05 eV on a centre and 1 point on a share nine times in ten, but another choice of orbitals often changes a share by 10 to 60% of itself, and typically moves a centre by 0.1 eV, or by 0.3 for an early metal's d and 0.7 for a metal's p."}, "notes": ["Our DFT code projects the states on free atoms' orbitals, made orthogonal by Löwdin's method, and our own script averages over energy, so counts and shares are approximate.", "A shell's centre is the mean energy of the middle 80% of its filled states, over all its element's atoms, and its marks are the means around their 10% and 90% points. Its count includes its share of the bonds, so a formally empty shell has one too.", "What a shell has below the lowest energy that is counted, as in the 2s bands of N, O and F, is left out, so its count can be short.", "Energies are from the valence-band top, and states are counted down to −12 eV. A shell may have gaps between its marks, so its centre is a mean and needn't be a level. Weight in a distant band can pull a mark far out, and the centre too.", "The shares of the highest filled and the lowest empty state are means over any states that are degenerate with them. Those within 0.3 eV can differ, since a flatter band nearby can outweigh that state.", "The values leave out spin–orbit coupling.", "The remaining notes are on the crystal's structure and ground state.", "Nearly all the compounds of Fr from which the hull is built are copies of like elements' compounds, so a missing competing phase is likelier than usual.", "The gap in r²SCAN is typically 20 to 30% too narrow, by our tests."], "caution": "Some of these results are doubtful; see the notes after them.", "values": {"filled_shells": {"N 2p": {"electrons_per_atom": 4.5, "centre_eV": -2.54, "lower_mark_eV": -6.3, "upper_mark_eV": -0.3}, "H 1s": {"electrons_per_atom": 0.5, "centre_eV": -5.71, "lower_mark_eV": -7.1, "upper_mark_eV": -3.1}}, "shares_within_0.3_eV_of_the_valence_band_top_percent": {"N 2p": 93, "the rest": 7}, "shares_within_0.3_eV_of_the_conduction_band_bottom_percent": {"N 2p": 10, "H 1s": 7, "the rest": 83}, "shares_of_the_highest_filled_state_percent": {"N 2p": 95, "the rest": 5}, "shares_of_the_lowest_empty_state_percent": {"N 2p": 7, "H 1s": 6, "the rest": 87}}, "structure": {"cell": {"a": 6.431, "c": 8.409}, "sites": [["Fr", "3c", 0.5, 0, 0], ["Li", "3b", 0, 0, 0.5], ["N", "6i", 0.1414, 0.2828, 0], ["H", "12k", 0.0933, 0.397, 0.0504]], "relaxed_in": "r²SCAN", "starting_structure": "a guess, made by putting other elements into another crystal's structure, with its cell estimated from like compounds, by learned potentials and a fit to DFT's volumes"}, "ground_state": {"method": "r²SCAN", "program": "our DFT code", "energy_above_hull_meV_per_atom": 0, "magnetic_order": "none"}, "notes_on_the_results": {"notes": ["The rest of the states lies in shells that aren't named, such as most elements' outer s, or in no orbital, as between the atoms. At the conduction-band bottom it is so large that the named shells are a poor description. Most metals' empty p shells aren't projected on, so their neighbours' counts and shares take in part of that weight."]}, "run_times": {"this_property": ["Our DFT code, r²SCAN single point with density of states (24 atoms, 75 k-points, 700-point k-mesh for the density of states): 15 s on 16 vCPUs (AMD EPYC)."]}}